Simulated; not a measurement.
{"formula": "MgPt4Ge2", "space_group": "P4_2/mnm", "property": "plasma frequency and Fermi velocity", "method": {"name": "r²SCAN", "program": "The DFT code and BoltzTraP2 26.3.1", "known_error": "In our tests on 28 metals, its plasma frequencies missed the measured ones by 13% in the median and were mostly too high, most of all in the magnets Fe and FeSn, at 1.7 and 2.6 times the measured."}, "notes": ["BoltzTraP2 interpolated the bands from 588 irreducible k-points. The sums over the Fermi surface are at 300 K, without spin–orbit coupling. The plasma frequency is Drude's, unscreened. All electrons are taken to have one mean free path λ, which isn't calculated. Correlations that make electrons heavier are left out."], "values": {"plasma_frequency_eV": 4.5, "rms_fermi_velocity_1e5_m_per_s": 5.06, "resistivity_times_mean_free_path_1e-16_ohm_m2": 13.6, "lowest_plasma_frequency_eV": 4.22, "highest_plasma_frequency_eV": 5.0, "resistivity_times_mean_free_path_along_best_axis_1e-16_ohm_m2": 12.8, "resistivity_times_mean_free_path_along_worst_axis_1e-16_ohm_m2": 14.0}, "structure": {"cell": {"a": 7.923, "c": 3.756}, "sites": [["Mg", "2a", 0, 0, 0], ["Pt", "8i", 0.1885, 0.5594, 0], ["Ge", "4f", 0.2592, 0.2592, 0]], "relaxed_in": "r²SCAN", "starting_structure": "a guess, made by putting other elements into a known structure and scaling its cell"}, "ground_state": {"method": "r²SCAN", "program": "dft", "energy_above_hull_meV_per_atom": 169, "magnetic_order": "none"}, "notes_on_the_results": {"notes": ["The plasma frequency is 4.22 eV in the ab plane and 5.00 along c, with a root mean square of 4.50. On their own k-mesh, these sums have 0.51 states per eV and atom at the Fermi level.", "The resistivity times λ is 14.0 × 10⁻¹⁶ Ω m² in the ab plane and 12.8 along c, with a harmonic mean of 13.6."]}, "run_times": {"this_property": ["r²SCAN single point with band energies (14 atoms, 192 k-points, bands at 42 k-points): 38 s on 4 vCPUs (Intel Xeon).", "r²SCAN single point with band energies, 6 runs (14 atoms, 192 k-points): from 10 s (bands at 100 k-points) to 41 s (bands at 320 k-points) on 16 vCPUs, summing to 2.5 min.", "BoltzTraP2, band interpolation and Boltzmann transport, 4 runs (14 atoms, 6 bands): from 4 s (42 irreducible k-points) to 5 s (588 irreducible k-points) on 4 vCPUs (AMD EPYC), summing to 17 s.", "Together these used 43 vCPU-minutes."]}}